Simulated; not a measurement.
{"material": "I4/mcm CoSn₂(101) on P2₁/c BaO₂H₂(001)", "family": "metals on semiconductors and insulators", "design": {"substrate": "BaO2H2", "film": "CoSn2", "fit": 1}, "method": "One abrupt interface between two stoichiometric slabs in vacuum, at 0 K, with the film strained to the substrate. Indices are on the axes of each space group's standard setting. Each crystal was relaxed beforehand in r²SCAN+rVV10 in VASP. The learned potential PET-MAD ranked its faces and endings, and with D3 chose the arrangement, and but for magnetic metals and some other magnets set the film's thinning and inner displacements and each slab's far face, which DFT holds as they are. r²SCAN+rVV10 in our DFT code (PAW, 480 eV, dipole correction) relaxed up to 6 Å on each side of the interface, and the same atoms of each slab alone, for up to three pairs of endings. The values are those of the pair with the highest work of separation less the cost of its two cuts, which is the potential's less what the bare slabs gain in DFT. Band edges are those of the unstrained bulk crystals in HSE06, plus any spin–orbit shift from r²SCAN in VASP, lined up by the atoms' potentials in each slab's middle, and followed to the interface along any field there.", "check_against_measurements": {"summary": "The barriers were compared with published measurements on 249 pairs, whatever face was measured and with a pair's two barriers related by its measured gap, and were 0.45 eV off for electrons and 0.53 for holes (root mean square), with the largest misses on wide gaps. Their differences between two substrates under one metal beat predicting none, though for electrons only narrowly without the gaps of over 5 eV, but those between two metals on one substrate didn't: they were 0.44 eV off against 0.38, though 70% of those measured at 0.2 eV or more had the right sign. The works were compared with those of 62 pairs, mostly from liquid drops on ceramics or glass and then raised by 28% (the median by which the solid metals' calculated surface energies exceed their liquids' measured surface tensions), and were 0.76 J/m² too high on average, most of all on nitrides, SiC and diamond, and their differences were worse than predicting none (1.04 against 0.54 J/m²). The dipole is unchecked. Where two metals' barriers were calculated to differ by 0.65 eV or more, the measured difference was typically a third of that, so a ranking of metals is the calculation's, and may not hold in real contacts. The 25 electron barriers that were calculated at 0.6 eV or less, with 1.5 eV or more for holes, were 0.5 eV too low on average. About a fifth of the library was added after this comparison: most of its magnets, ordered alloys and semimetals, every crystal of over 24 atoms, and those with Pr, Nd or a noble gas. Eleven electron barriers with those metals, seven of them Cr's, were then 0.77 eV off, or 0.43 without Cr on BN, which was 2.2 eV too low. Three more were stopped unfinished.", "properties": {"electron barrier": {"bar": "missed, with an error in a change of substrate of 0.63 eV, against a bar of 0.40 and 1.31 for predicting no change", "least_change_taken_as_resolved": "0.65 eV"}, "hole barrier": {"bar": "missed, with an error in a change of substrate of 0.80 eV, against a bar of 0.40 and 1.71 for predicting no change", "least_change_taken_as_resolved": "0.8 eV"}}, "failed": {"a barrier's change between two metals on one substrate": "an error of 0.44 eV, against a bar of 0.40 and 0.38 for predicting no change", "work of separation": "an error in a change of 1.04 J/m², against a bar of 0.45 and 0.54 for predicting no change"}}, "known_limit": "Against measurements of liquid metals on crystals with a gap, this method's works of separation did worse than predicting no change. They are those of ideal, clean faces, and can be many times the measured ones, above all on diamond, SiC and nitrides.", "warnings": ["Only those faces of BaO₂H₂ that have small cells were tried, so it may have one of lower energy.", "Nothing tests how far the two crystals would react in time, or whether this interface could be grown. Other faces, endings or oxygen contents can give very different values."], "caution": "Some of these results are doubtful; see the notes after them.", "substrate": {"formula": "BaO2H2", "space_group": "P2_1/c", "lattice_lengths_A": [6.698, 7.79, 10.963], "face": "(001)", "cells_in_the_ending": 1, "outer_planes_before_relaxing": "BaO, BaO₂H₃ at 0.7 Å, O at 0.9 Å, H at 1.5 Å", "on_the_relaxed_bare_face": "each element's outermost atom lies at a depth of 0.0 Å for H, 0.4 Å for Ba and 0.5 Å for O", "hse06_gap_eV": 6.48, "r2scan_rvv10_gap_without_spin_orbit_coupling_eV": 5.38, "spin_orbit_coupling_included": true, "bare_ionisation_energy_eV": 5.69, "bare_electron_affinity_eV": -0.79}, "film": {"formula": "CoSn2", "space_group": "I4/mcm", "lattice_lengths_A": [6.29, 6.29, 5.416], "face": "(101)", "cells_in_the_ending": 1, "outer_planes_before_relaxing": "Sn, Co at 0.3 Å, Sn at 0.7 Å, Sn at 2.1 Å", "on_the_relaxed_bare_face": "each element's outermost atom lies at a depth of 0.0 Å for Sn and 0.6 Å for Co", "note": "The lattice lengths are the unstrained crystal's, and the bare levels the strained film's.", "bare_work_function_eV": 4.46}, "fit": "4 cells of CoSn₂(101) on 2 of BaO₂H₂(001), with [1-3-1] along [110], in 104.4 Å² and 232 atoms; the film is strained by +4.4% and −4.2% in the plane and −0.3% along its normal", "values": {"electron_barrier_eV": 3.1, "hole_barrier_eV": 3.38, "work_of_separation_J_per_m2": 0.6, "shortest_distance_across_A": 2.16, "interface_dipole_eV": 2.15}, "standard_errors": {}, "definitions": {"electron_barrier_eV": "The substrate's conduction edge less the Fermi level.", "hole_barrier_eV": "The Fermi level less the substrate's valence edge.", "work_of_separation_J_per_m2": "The energy to part the interface into two relaxed slabs, with the film still strained.", "shortest_distance_across_A": "The shortest distance between an atom of the substrate and one of the film.", "interface_dipole_eV": "How far joining raises the film's levels against the substrate's, from where a common vacuum level puts them."}, "search": ["the learned potential PET-MAD, with D3's dispersion, relaxed 32 placings, and has a work of separation of 0.64 J/m² for this one", "BaO₂H₂ ends, before relaxing and in one cell of its face, in BaO, BaO₂H₃ at 0.7 Å, O at 0.9 Å, H at 1.5 Å", "CoSn₂ ends, before relaxing and in one cell of its face, in Sn, Co at 0.3 Å, Sn at 0.7 Å, Sn at 2.1 Å"], "other_endings": [], "bonding": "shortest distance across 2.16 Å (Sn–O, the film's atom first); contacts within 1.17 times their covalent radii and 0.7 Å of both atoms' shortest: Sn–O 2.9 per nm² at 2.16–2.25 Å, Co–Ba 2.9 per nm² at 3.35–3.90 Å, Sn–Ba 4.8 per nm² at 3.57–4.14 Å", "structure": {"cell_A": [[6.698, 7.79, 0.0], [-6.698, 7.79, 0.0], [0.0, 0.0, 44.8]], "symbols": "Ba O H O H O Ba H O H H O H Ba O H O H O Ba Ba O H O H O Ba H O H H O H Ba O H O H O Ba Ba O H O H O Ba H O H H O H Ba O H O H O Ba Ba O H O H O Ba H O H H O H Ba O H O H O Ba Ba O H O H O Ba H O H H O H Ba O H O H O Ba Ba O H O H O Ba H O H H O H Ba O H O H O Ba Ba O H O H O Ba H O H H O H Ba O H O H O Ba Ba O H O H O Ba H O H H O H Ba O H O H O Ba Sn Co Sn Sn Co Sn Sn Co Sn Sn Co Sn Sn Co Sn Sn Co Sn Sn Co Sn Sn Co Sn Sn Co Sn Sn Co Sn Sn Co Sn Sn Co Sn Sn Co Sn Sn Co Sn Sn Co Sn Sn Co Sn Sn Co Sn Sn Co Sn Sn Co Sn Sn Co Sn Sn Co Sn Sn Co Sn Sn Co Sn Sn Co Sn", "substrate_atoms": 160, "positions_from_the_learned_potential_A": [[0.3, 3.86, 7.15], [-1.62, 13.09, 7.61], [2.41, 5.72, 7.41], [2.83, 3.45, 7.42], [-3.07, 11.8, 7.32], [1.81, 6.32, 7.88], [-3.27, 8.76, 7.78], [4.5, 5.84, 8.16], [-0.71, 9.23, 7.71], [0.14, 1.23, 8.14], [3.02, 6.61, 9.06], [3.84, 6.79, 9.57], [-1.41, 9.79, 9.48], [-0.14, 14.54, 9.65], [-5.2, 8.96, 9.63], [-0.58, 11.49, 9.79], [0.35, 3.96, 9.81], [1.09, 2.04, 9.73], [-2.06, 10.04, 10.16], [2.96, 4.28, 10.32], [-3.46, 8.19, 11.7], [1.5, 6.21, 11.85], [5.09, 6.04, 12.2], [-0.85, 7.84, 12.21], [0.06, 7.48, 12.23], [-1.99, 12.94, 12.33], [-0.37, 10.56, 12.34], [0.91, 5.74, 12.47], [2.3, 2.83, 12.55], [-3.58, 10.53, 13.11], [-0.7, 12.84, 13.53], [0.12, 4.96, 14.08], [1.51, 2.05, 14.17], [2.79, 5.03, 14.29], [-2.29, 10.43, 14.31], [-4.34, 8.1, 14.4], [3.27, 7.74, 14.43], [-2.67, 9.54, 14.43], [0.91, 1.57, 14.77], [5.88, 7.4, 14.99], [-0.51, 11.29, 16.26], [4.46, 5.47, 16.49], [1.34, 5.64, 16.83], [2.09, 3.85, 16.83], [3.0, 4.21, 16.85], [0.96, 6.54, 16.95], [-4.12, 8.92, 16.97], [3.85, 5.94, 17.09], [-1.45, 8.86, 17.17], [-0.64, 8.94, 17.73], [2.25, 6.64, 18.15], [3.06, 6.72, 18.71], [-2.24, 9.64, 18.79], [-0.97, 14.45, 18.91], [0.66, 1.25, 18.93], [-1.39, 11.37, 19.03], [-0.48, 11.73, 19.05], [0.28, 2.15, 19.06], [-2.82, 10.12, 19.42], [2.12, 4.26, 19.6], [-4.06, 8.14, 20.97], [0.69, 6.11, 21.12], [4.32, 6.09, 21.47], [-1.33, 8.2, 21.48], [6.06, 7.79, 21.45], [3.84, 5.25, 21.53], [-1.12, 10.88, 21.6], [-0.05, 5.77, 21.64], [1.48, 2.77, 21.85], [-4.4, 10.45, 22.4], [-1.95, 12.07, 23.92], [-1.28, 12.7, 24.27], [0.84, 1.75, 23.72], [1.94, 4.95, 23.49], [-3.01, 10.69, 23.45], [-4.1, 7.96, 24.25], [2.07, 7.58, 23.53], [-3.09, 10.22, 24.29], [0.07, 1.46, 24.22], [4.73, 7.64, 24.07], [0.3, 11.65, 7.15], [-1.62, 5.3, 7.61], [-4.29, 5.72, 7.41], [2.83, 11.24, 7.42], [-3.07, 4.01, 7.32], [-4.88, 6.32, 7.88], [3.43, 8.76, 7.78], [-2.2, 5.84, 8.16], [-0.71, 1.44, 7.71], [0.14, 9.02, 8.14], [-3.68, 6.61, 9.06], [-2.86, 6.79, 9.57], [-1.41, 2.0, 9.48], [-0.14, 6.75, 9.65], [1.49, 8.96, 9.63], [-0.58, 3.7, 9.79], [0.35, 11.75, 9.81], [1.09, 9.83, 9.73], [4.64, 10.04, 10.16], [2.96, 12.07, 10.32], [3.24, 8.19, 11.7], [-5.2, 6.21, 11.85], [-1.61, 6.04, 12.2], [5.85, 7.84, 12.21], [0.06, 15.27, 12.23], [-1.99, 5.15, 12.33], [-0.37, 2.77, 12.34], [0.91, 13.53, 12.47], [2.3, 10.62, 12.55], [3.12, 10.53, 13.11], [-0.7, 5.05, 13.53], [0.12, 12.75, 14.08], [1.51, 9.84, 14.17], [-3.91, 5.03, 14.29], [4.41, 10.43, 14.31], [2.36, 8.1, 14.4], [-3.43, 7.74, 14.43], [4.03, 9.54, 14.43], [0.91, 9.36, 14.77], [-0.82, 7.4, 14.99], [-0.51, 3.5, 16.26], [-2.24, 5.47, 16.49], [1.34, 13.43, 16.83], [2.09, 11.64, 16.83], [3.0, 12.0, 16.85], [0.96, 14.33, 16.95], [2.58, 8.92, 16.97], [-2.85, 5.94, 17.09], [5.25, 8.86, 17.17], [-0.64, 1.15, 17.73], [-4.45, 6.64, 18.15], [-3.63, 6.72, 18.71], [4.46, 9.64, 18.79], [-0.97, 6.66, 18.91], [0.66, 9.04, 18.93], [-1.39, 3.58, 19.03], [-0.48, 3.94, 19.05], [0.28, 9.94, 19.06], [3.85, 10.1, 19.4], [2.16, 12.08, 19.59], [2.39, 8.19, 20.85], [0.75, 13.85, 21.34], [-2.14, 5.69, 21.86], [5.1, 7.93, 21.46], [-0.5, 7.73, 21.32], [-2.82, 5.25, 21.32], [-1.18, 2.95, 21.66], [-0.11, 13.79, 21.77], [1.58, 10.64, 21.87], [2.35, 10.41, 22.45], [-1.11, 4.62, 24.19], [-0.71, 5.1, 23.46], [0.83, 10.36, 23.5], [2.26, 12.82, 23.47], [3.7, 10.32, 23.54], [1.98, 8.45, 23.93], [-3.6, 7.47, 23.59], [3.7, 10.32, 24.51], [0.21, 10.15, 24.23], [-0.97, 7.72, 24.05], [0.69, 2.41, 37.65], [5.01, 8.97, 37.06], [0.29, 15.01, 37.16], [-4.07, 8.88, 35.66], [-1.9, 7.39, 35.19], [-0.76, 1.97, 34.89], [0.27, 15.18, 33.57], [-3.66, 7.78, 33.18], [1.9, 2.33, 32.88], [-0.98, 1.95, 31.55], [-5.48, 8.18, 31.24], [-2.7, 8.58, 30.86], [1.65, 2.26, 29.47], [-0.59, 0.74, 29.29], [-5.11, 7.07, 28.84], [-2.32, 9.37, 26.95], [4.43, 9.01, 27.28], [0.12, 1.88, 26.41], [-2.66, 6.31, 37.65], [1.66, 12.86, 37.06], [3.64, 11.11, 37.16], [-0.72, 4.99, 35.66], [1.45, 3.49, 35.19], [-4.11, 5.86, 34.89], [3.62, 11.29, 33.57], [-0.31, 3.89, 33.18], [-1.45, 6.23, 32.88], [-4.32, 5.83, 31.55], [-2.1, 4.31, 31.22], [0.7, 4.68, 30.83], [-1.64, 6.25, 29.52], [-3.84, 4.73, 29.23], [-1.61, 3.2, 28.8], [0.53, 4.9, 27.26], [1.17, 12.9, 27.21], [-3.06, 6.09, 26.83], [2.36, 8.25, 37.65], [-0.02, 7.02, 37.06], [1.97, 5.27, 37.16], [4.3, 6.93, 35.66], [-0.23, 13.23, 35.19], [0.92, 7.81, 34.89], [1.95, 5.45, 33.57], [4.71, 5.83, 33.18], [3.58, 8.18, 32.88], [0.71, 7.8, 31.53], [2.92, 6.25, 31.21], [-1.02, 14.36, 30.85], [3.39, 8.16, 29.49], [1.19, 6.64, 29.21], [3.36, 5.05, 28.55], [5.67, 6.71, 27.4], [-0.72, 7.12, 27.35], [1.93, 7.76, 26.82], [-0.99, 12.15, 37.65], [-3.37, 10.92, 37.06], [-1.38, 9.16, 37.16], [0.95, 10.83, 35.66], [3.12, 9.33, 35.19], [-2.43, 11.71, 34.89], [-1.4, 9.34, 33.57], [1.36, 9.73, 33.18], [0.23, 12.07, 32.88], [-2.66, 11.72, 31.52], [-0.43, 10.16, 31.2], [2.34, 10.55, 30.8], [-0.03, 12.02, 29.31], [-2.33, 10.54, 29.29], [-0.03, 9.05, 28.83], [2.53, 10.79, 27.22], [2.29, 3.02, 27.24], [-0.43, 11.46, 25.79]], "relaxed_positions_A": [[0.3, 3.86, 7.15], [-1.62, 13.09, 7.61], [2.41, 5.72, 7.41], [2.83, 3.45, 7.42], [-3.07, 11.8, 7.32], [1.81, 6.32, 7.88], [-3.27, 8.76, 7.78], [4.5, 5.84, 8.16], [-0.71, 9.23, 7.71], [0.14, 1.23, 8.14], [3.02, 6.61, 9.06], [3.84, 6.79, 9.57], [-1.41, 9.79, 9.48], [-0.14, 14.54, 9.65], [-5.2, 8.96, 9.63], [-0.58, 11.49, 9.79], [0.35, 3.96, 9.81], [1.09, 2.04, 9.73], [-2.06, 10.04, 10.16], [2.96, 4.28, 10.32], [-3.46, 8.19, 11.7], [1.5, 6.21, 11.85], [5.09, 6.04, 12.2], [-0.85, 7.84, 12.21], [0.06, 7.48, 12.23], [-1.99, 12.94, 12.33], [-0.37, 10.56, 12.34], [0.91, 5.74, 12.47], [2.3, 2.83, 12.55], [-3.58, 10.53, 13.11], [-0.7, 12.84, 13.53], [0.12, 4.96, 14.08], [1.51, 2.05, 14.17], [2.79, 5.03, 14.29], [-2.29, 10.43, 14.31], [-4.34, 8.1, 14.4], [3.27, 7.74, 14.43], [-2.67, 9.54, 14.43], [0.91, 1.57, 14.77], [5.88, 7.4, 14.99], [-0.51, 11.29, 16.26], [4.46, 5.47, 16.49], [1.34, 5.64, 16.83], [2.09, 3.85, 16.83], [3.0, 4.21, 16.85], [0.96, 6.54, 16.95], [-4.12, 8.92, 16.97], [3.85, 5.94, 17.09], [-1.45, 8.86, 17.17], [-0.64, 8.94, 17.73], [2.25, 6.64, 18.15], [3.06, 6.72, 18.71], [-2.24, 9.64, 18.79], [-0.97, 14.45, 18.91], [0.66, 1.25, 18.93], [-1.39, 11.37, 19.03], [-0.48, 11.73, 19.05], [0.28, 2.15, 19.06], [-2.82, 10.12, 19.4], [2.12, 4.25, 19.61], [-4.06, 8.14, 20.99], [0.68, 6.11, 21.08], [4.33, 6.09, 21.49], [-1.33, 8.19, 21.45], [6.04, 7.75, 21.48], [3.84, 5.25, 21.49], [-1.12, 10.86, 21.6], [-0.02, 5.76, 21.65], [1.5, 2.77, 21.82], [-4.4, 10.46, 22.39], [-1.98, 12.08, 23.89], [-1.33, 12.74, 24.24], [0.87, 1.73, 23.72], [1.97, 4.97, 23.48], [-3.03, 10.67, 23.41], [-4.09, 7.92, 24.28], [2.04, 7.58, 23.49], [-3.13, 10.18, 24.24], [0.06, 1.51, 24.19], [4.72, 7.67, 24.09], [0.3, 11.65, 7.15], [-1.62, 5.3, 7.61], [-4.29, 5.72, 7.41], [2.83, 11.24, 7.42], [-3.07, 4.01, 7.32], [-4.88, 6.32, 7.88], [3.43, 8.76, 7.78], [-2.2, 5.84, 8.16], [-0.71, 1.44, 7.71], [0.14, 9.02, 8.14], [-3.68, 6.61, 9.06], [-2.86, 6.79, 9.57], [-1.41, 2.0, 9.48], [-0.14, 6.75, 9.65], [1.49, 8.96, 9.63], [-0.58, 3.7, 9.79], [0.35, 11.75, 9.81], [1.09, 9.83, 9.73], [4.64, 10.04, 10.16], [2.96, 12.07, 10.32], [3.24, 8.19, 11.7], [-5.2, 6.21, 11.85], [-1.61, 6.04, 12.2], [5.85, 7.84, 12.21], [0.06, 15.27, 12.23], [-1.99, 5.15, 12.33], [-0.37, 2.77, 12.34], [0.91, 13.53, 12.47], [2.3, 10.62, 12.55], [3.12, 10.53, 13.11], [-0.7, 5.05, 13.53], [0.12, 12.75, 14.08], [1.51, 9.84, 14.17], [-3.91, 5.03, 14.29], [4.41, 10.43, 14.31], [2.36, 8.1, 14.4], [-3.43, 7.74, 14.43], [4.03, 9.54, 14.43], [0.91, 9.36, 14.77], [-0.82, 7.4, 14.99], [-0.51, 3.5, 16.26], [-2.24, 5.47, 16.49], [1.34, 13.43, 16.83], [2.09, 11.64, 16.83], [3.0, 12.0, 16.85], [0.96, 14.33, 16.95], [2.58, 8.92, 16.97], [-2.85, 5.94, 17.09], [5.25, 8.86, 17.17], [-0.64, 1.15, 17.73], [-4.45, 6.64, 18.15], [-3.63, 6.72, 18.71], [4.46, 9.64, 18.79], [-0.97, 6.66, 18.91], [0.66, 9.04, 18.93], [-1.39, 3.58, 19.03], [-0.48, 3.94, 19.05], [0.28, 9.94, 19.06], [3.85, 10.11, 19.39], [2.16, 12.08, 19.61], [2.39, 8.18, 20.85], [0.74, 13.86, 21.33], [-2.13, 5.63, 21.89], [5.08, 7.93, 21.46], [-0.52, 7.67, 21.34], [-2.82, 5.24, 21.33], [-1.15, 2.93, 21.67], [-0.11, 13.75, 21.78], [1.59, 10.65, 21.84], [2.33, 10.42, 22.44], [-1.05, 4.62, 24.17], [-0.69, 5.1, 23.41], [0.84, 10.33, 23.54], [2.25, 12.82, 23.47], [3.68, 10.32, 23.53], [1.98, 8.45, 23.9], [-3.61, 7.46, 23.58], [3.72, 10.35, 24.5], [0.11, 10.18, 24.17], [-0.97, 7.71, 24.04], [0.7, 2.41, 37.7], [5.02, 8.96, 37.11], [0.3, 15.0, 37.21], [-4.06, 8.88, 35.71], [-1.89, 7.38, 35.24], [-0.75, 1.96, 34.94], [0.28, 15.18, 33.62], [-3.65, 7.78, 33.23], [1.91, 2.33, 32.93], [-0.96, 1.96, 31.57], [-5.48, 8.16, 31.27], [-2.69, 8.58, 30.91], [1.69, 2.24, 29.48], [-0.56, 0.74, 29.3], [-5.12, 7.04, 28.85], [-2.37, 9.35, 27.0], [4.45, 9.02, 27.27], [0.13, 1.9, 26.4], [-2.65, 6.3, 37.7], [1.67, 12.86, 37.11], [3.65, 11.11, 37.21], [-0.71, 4.98, 35.71], [1.46, 3.49, 35.24], [-4.1, 5.86, 34.94], [3.63, 11.28, 33.62], [-0.3, 3.88, 33.23], [-1.44, 6.22, 32.93], [-4.3, 5.84, 31.57], [-2.1, 4.31, 31.25], [0.72, 4.67, 30.87], [-1.62, 6.26, 29.55], [-3.79, 4.75, 29.22], [-1.58, 3.2, 28.79], [0.5, 4.92, 27.35], [1.12, 12.9, 27.19], [-3.09, 6.04, 26.86], [2.37, 8.25, 37.7], [-0.01, 7.02, 37.11], [1.98, 5.26, 37.21], [4.31, 6.93, 35.71], [-0.22, 13.22, 35.24], [0.93, 7.81, 34.94], [1.96, 5.44, 33.62], [4.72, 5.83, 33.23], [3.59, 8.17, 32.93], [0.75, 7.81, 31.58], [2.92, 6.25, 31.23], [-1.0, 14.37, 30.89], [3.42, 8.16, 29.5], [1.21, 6.65, 29.26], [3.37, 5.04, 28.59], [5.64, 6.72, 27.41], [-0.76, 7.14, 27.33], [1.9, 7.78, 26.88], [-0.98, 12.14, 37.7], [-3.36, 10.91, 37.11], [-1.37, 9.16, 37.21], [0.96, 10.82, 35.71], [3.13, 9.33, 35.24], [-2.42, 11.7, 34.94], [-1.39, 9.34, 33.62], [1.37, 9.72, 33.23], [0.24, 12.07, 32.93], [-2.65, 11.72, 31.54], [-0.41, 10.17, 31.22], [2.36, 10.55, 30.83], [-0.02, 12.02, 29.33], [-2.28, 10.53, 29.32], [-0.05, 9.02, 28.86], [2.51, 10.78, 27.28], [2.31, 3.04, 27.24], [-0.49, 11.49, 25.78]], "largest_force_eV_per_A": 0.078}, "notes_on_the_results": {"warnings": ["The joined cell has rearranged, moving an atom of H in BaO₂H₂ by 1.5 Å and an atom of Sn in CoSn₂ by 1.3 Å, and another search could end elsewhere.", "Alone, the slab of BaO₂H₂ has rearranged, moving an atom of H by 2.0 Å. Its bare levels are that slab's, and the work is measured against it."]}, "run_times": ["structure search with the learned potential PET-MAD and D3 (232 atoms): 1,219 s on 16 vCPUs (AMD EPYC).", "r²SCAN+rVV10 potentials and edges of a bulk crystal in our DFT code (40 atoms): 20 s on 16 vCPUs (AMD EPYC).", "HSE06 band edges of a bulk crystal in our DFT code (40 atoms): 34 s on 60 vCPUs (Intel Xeon).", "r²SCAN+rVV10 relaxation of a slab in our DFT code, 3 runs (72 to 232 atoms): 193 to 601 s each on 16 vCPUs (AMD EPYC, Intel Xeon).", "r²SCAN+rVV10 single point of a slab in our DFT code (232 atoms): 406 s on 60 vCPUs (Intel Xeon).", "r²SCAN+rVV10 single point of a slab in our DFT code, 2 runs (72 to 160 atoms): 185 to 189 s each on 16 vCPUs (AMD EPYC, Intel Xeon)."]}